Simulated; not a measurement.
{"property": "nucleation of a metal on a surface: a small cluster, flat against heaped", "metal": "Co", "atoms": 6, "substrate": "bare α-MoO₃(010)", "series": ["Co clusters on bare α-MoO₃(010), by the number of atoms", "Clusters of 6 atoms on bare α-MoO₃(010), by the metal", "Clusters of 6 Co atoms, by the substrate"], "slab": "The slab was cut from the bulk crystal, with one double layer of octahedra, of which the lower Mo and two in three of their O are held. Its cell has 72 atoms. The face's indices are those of the setting Pbnm. The slab is one sheet. A metal can give electrons to this oxide's low empty band. Its energies would then depend more on the cell, the k-mesh and any self-trapping, which weren't tested here.", "method": "Plane-wave PAW DFT, with a dipole correction, a 2×2 k-mesh shifted off Γ and 0.03 eV of Gaussian smearing, from which the energies are extrapolated to none. r²SCAN+rVV10 (cutoff 570 eV) chose the structures. PBEsol (510 eV) and rev-vdW-DF2 (510 eV) relaxed those again wherever they give a value, with no wider search. All are on r²SCAN+rVV10's lattice. HSE06+D3(BJ) (510 eV) gives single points on r²SCAN+rVV10's structures. In the DFT code each final energy had a search for lower electronic states with collinear spins, which doesn't try every magnetic order. There is no spin–orbit, zero-point or thermal term, and no vibrations were calculated. The free atom is in each method's lowest state, which needn't be the real atom's.", "search": "The learned potentials PET-MAD-S v1.6.0 and PET-OMat-S v1.0.0 (with D3) and a third one relaxed 638 random, grown and altered starts, some of them as deep as the lone adatom, and any that split or came within 4.3 Å of its periodic image was dropped. r²SCAN+rVV10 at 450 eV on a 1×1 k-mesh shifted off Γ began to relax 36 of their low structures, and went on with 11, of which 2 had the full settings. A potential also chose some of the relaxations' steps, but every structure here ends on DFT's own forces (at most 0.06 eV/Å, or 0.08 in the other relaxed methods). PBEsol's values for the heaped cluster of 3 are from another structure, which another search had chosen, and which is 0.25 eV lower in that method. rev-vdW-DF2's values for the heaped cluster of 3 are from another structure, which another search had chosen, and which is 0.29 eV lower in that method.", "definitions": "A cluster is heaped if an atom sits on top of others, or stands over 1.2 Å above one and clearly further from the slab, so an upright one counts. Any other is called flat, and can be tilted, puckered or even three-dimensional. Either may be a saddle. One under which a bond of the slab has parted counts apart, as reacted. Reactions, alloying and defects weren't searched for. But for their difference, the energies are of the lower of flat and heaped, and a positive binding is a gain.", "known_errors": "This method missed our own marks against measurements. In r²SCAN+rVV10, dimers' binding on metals had a median error of 47% (0.09 eV; always guessing the measured median gives 34%), too strong in 6 of 14, with the right sign in 10 of 11 changes over 0.1 eV. Lone atoms' binding, nearly all on metals, had a median error of 26% (0.53 eV; always guessing the measured median gives 15%), too strong in 21 of 26, with the right sign in 48 of 62 changes over 0.1 eV. Whether the flat cluster of six is the lower gave the observed wetting in 50 of 59 pairs, and wrongly said 'wets' in 9 and 'does not wet' in 0, while guessing that metals alone are wetted gets 50. No nitride, silica or passivated face was among these. A search of twice the effort from another seed, on 25 random pairs of this sort, ended over 0.1 eV lower for 8 of 129 structures and as much higher for 1 (by at most 1.2 eV, or 11% of that one's binding against free atoms). It found 6 forms that the first hadn't, and missed 3. With a denser mesh (and a metal one layer thicker) or a wider sheet, the binding per atom of 12 clusters of four against free atoms moved by at most 0.09 eV (2%). Heaped less flat moved by at most 0.11 eV (10% of its mean size), but for one case whose new search missed the lowest heap, by 2.0 eV.", "doubts": ["Some of these results are doubtful; see the notes after them."], "note": "Its flat form's atoms differ in height by 2.4 Å, so that form isn't a level layer.", "energies_eV": {"heaped less flat, for the whole cluster (positive if flat is lower)": {"r²SCAN+rVV10": 0.22, "PBEsol": -0.17, "rev-vdW-DF2": -0.17, "HSE06+D3(BJ)": 0.32}, "binding per atom, against lone adatoms": {"r²SCAN+rVV10": -0.69, "PBEsol": -0.58, "rev-vdW-DF2": -0.56, "HSE06+D3(BJ)": -0.72}, "binding of the last atom, against a lone adatom": {"r²SCAN+rVV10": -1.16, "PBEsol": -1.26, "rev-vdW-DF2": -1.16}, "energy per atom over the bulk metal": {"r²SCAN+rVV10": 1.1, "PBEsol": 1.26, "rev-vdW-DF2": 1.24}, "binding per atom, against free atoms": {"r²SCAN+rVV10": 3.79, "PBEsol": 4.56, "rev-vdW-DF2": 3.93, "HSE06+D3(BJ)": 2.81}, "binding against two clusters, of 4 and 2 atoms": {"r²SCAN+rVV10": -0.9, "PBEsol": -0.65, "rev-vdW-DF2": -0.52, "HSE06+D3(BJ)": -1.02}, "binding against two clusters, of 3 and 3 atoms": {"r²SCAN+rVV10": -0.51, "PBEsol": -0.45, "rev-vdW-DF2": -0.46}}, "agreement_on_the_sign": {"heaped less flat, for the whole cluster (positive if flat is lower)": "the methods disagree", "binding per atom, against lone adatoms": "all 4 methods agree"}, "structures_in_r²SCAN+rVV10": {"surface_cell_ang": [[11.04, 0.0], [0.0, 11.71]], "flat": {"shape": "three-dimensional", "raised_atoms": 0, "distances_between_neighbours_ang": [2.42, 2.42, 2.45, 2.47, 2.49, 2.93, 3.0], "each_atom's_nearest_in_the_slab_ang": ["O 1.80, O 1.86, O 1.88, O 1.89", "O 1.93, O 1.94, O 2.02", "O 1.93, O 1.96, O 1.97", "O 1.82, O 1.82", "O 1.82, O 1.83", "O 1.89, O 1.90"], "heights_over_the_clean_slab's_highest_atom_but_H_ang": [-1.93, 0.09, 0.11, 0.22, 0.21, 0.43], "largest_move_of_a_slab_atom_but_H_ang": 0.49, "bader_charge_e": 4.9, "atoms'_Hirshfeld_moments_muB": [-1.0, 2.0, 2.1, 1.2, 1.6, 2.2], "moment_of_the_cell_muB": 5.4, "work_function_eV": 5.02, "binding_within_the_cluster_lifted_off_and_frozen_eV": 9.12, "binding_of_that_frozen_cluster_to_the_slab_eV": 13.65, "distance_to_its_periodic_image_ang": 5.4, "atoms_from_its_middle_ang": ["Co -3.07 -0.91 -1.79", "Co -0.86 -0.71 0.24", "Co 2.07 -0.72 0.26", "Co 0.62 1.29 0.37", "Co 0.62 -2.65 0.35", "Co 0.62 3.70 0.57"], "nearest_slab_atoms_ang": ["O -4.86 -0.89 -1.57", "O -1.20 -2.62 0.38", "O -1.19 1.18 0.42", "O 2.44 1.17 0.40", "O 2.45 -2.63 0.38", "O -1.22 -0.85 -1.75", "O -3.10 0.97 -1.85", "O -3.09 -2.80 -1.88", "O -0.92 4.74 0.21", "O 2.12 4.79 0.18", "O 2.41 -0.84 -1.67", "O -3.07 -0.95 -4.21", "Mo -1.10 1.23 -1.50", "Mo -1.12 -2.99 -1.51", "Mo 2.39 1.16 -1.53", "O 0.63 -2.87 -2.24", "Mo 2.41 -2.88 -1.53", "O 0.62 1.10 -2.26", "Mo -5.01 -2.92 -1.33", "Mo -5.01 1.26 -1.36", "O 2.44 2.99 -1.67", "O 0.61 5.01 -2.12", "O -1.24 3.00 -1.70", "Mo -1.21 4.98 -1.53", "Mo 2.45 5.01 -1.54", "Mo -3.07 0.79 -4.42", "O 2.43 -4.74 -1.47", "O -1.19 -4.79 -1.45", "O -1.25 -2.90 -3.78", "O -1.26 1.06 -3.82", "O -4.89 1.04 -3.85", "O -4.90 -2.86 -3.87"]}, "heaped": {"shape": "three-dimensional", "raised_atoms": 2, "distances_between_neighbours_ang": [2.37, 2.37, 2.4, 2.48, 2.5, 2.54, 2.58, 2.64, 2.95], "each_atom's_nearest_in_the_slab_ang": ["O 1.93, O 1.95, O 2.00, O 2.03", "O 1.87, O 2.03, O 2.04", "O 1.82, O 1.85", "O 1.85, O 1.85", "O 1.92, O 1.93, O 1.96", "O 1.91, O 2.06"], "heights_over_the_clean_slab's_highest_atom_but_H_ang": [-1.81, 0.06, 0.22, 0.24, 0.03, 0.51], "largest_move_of_a_slab_atom_but_H_ang": 0.49, "bader_charge_e": 4.5, "atoms'_Hirshfeld_moments_muB": [2.0, 1.9, 1.5, 1.5, 2.0, 2.1], "moment_of_the_cell_muB": 12.0, "highest_filled_and_lowest_empty_level_on_the_mesh_from_the_vacuum_eV": [-4.84, -4.72], "binding_within_the_cluster_lifted_off_and_frozen_eV": 10.71, "binding_of_that_frozen_cluster_to_the_slab_eV": 11.84, "distance_to_its_periodic_image_ang": 6.1, "atoms_from_its_middle_ang": ["Co -1.81 -0.30 -1.68", "Co 0.47 -0.22 0.19", "Co 1.68 1.80 0.35", "Co -1.58 -1.79 0.37", "Co 3.10 -0.08 0.15", "Co -1.86 0.59 0.63"], "nearest_slab_atoms_ang": ["O 3.50 1.82 0.44", "O 0.24 -2.07 0.34", "O -0.17 1.71 0.27", "O -3.41 -2.12 0.30", "O -3.35 1.70 0.17", "O 3.49 -1.96 0.21", "O 3.61 -0.14 -1.71", "O -3.74 -0.22 -1.71", "O 0.12 -0.13 -1.81", "O -1.88 -2.21 -2.24", "O -1.84 1.69 -2.11", "Mo 3.58 1.77 -1.48", "Mo 0.00 -2.19 -1.58", "O -1.84 -0.24 -4.22", "Mo 0.09 1.97 -1.67", "Mo -3.71 -2.12 -1.46", "O 1.86 1.86 -2.29", "Mo 3.65 -2.31 -1.52", "Mo -3.73 1.96 -1.53", "O -0.03 3.72 -1.66", "Mo -1.84 1.49 -4.44", "O 1.86 -2.19 -2.07", "O 3.65 3.66 -1.59", "O -0.03 -4.02 -1.58", "O 0.01 -2.19 -3.81"]}}, "states_in_HSE06+D3(BJ)": {"flat": {"moment_of_the_cell_muB": 6.0, "highest_filled_and_lowest_empty_level_on_the_mesh_from_the_vacuum_eV": [-5.4, -5.02]}, "heaped": {"moment_of_the_cell_muB": 12.0, "highest_filled_and_lowest_empty_level_on_the_mesh_from_the_vacuum_eV": [-4.72, -4.34]}, "clean slab": {"band_edges_from_the_vacuum_on_a_2x2_mesh_through_Gamma_eV": [-9.62, -6.35]}, "D3's_part_of_heaped_less_flat_which_can_jump_with_coordination_eV": -0.09}, "lone_adatom": {"binding_against_the_free_atom_eV": {"r²SCAN+rVV10": 4.48, "PBEsol": 5.14, "rev-vdW-DF2": 4.49, "HSE06+D3(BJ)": 3.53}, "in_r²SCAN+rVV10": {"each_atom's_nearest_in_the_slab_ang": ["O 1.81, O 1.82, O 1.90, O 1.90"], "heights_over_the_clean_slab's_highest_atom_but_H_ang": [-1.88], "largest_move_of_a_slab_atom_but_H_ang": 0.47, "bader_charge_e": 1.2, "atoms'_Hirshfeld_moments_muB": [1.0], "moment_of_the_cell_muB": 1.0, "highest_filled_and_lowest_empty_level_on_the_mesh_from_the_vacuum_eV": [-7.03, -6.33]}}, "free_atom's_unpaired_electrons": {"r²SCAN+rVV10": 3.0, "PBEsol": 3.0, "rev-vdW-DF2": 3.0, "HSE06+D3(BJ)": 3.0}, "bulk_metal_cohesive_energy_eV": {"r²SCAN+rVV10": 4.89, "PBEsol": 5.82, "rev-vdW-DF2": 5.17}, "fcc_Co_over_the_hcp_that_is_the_reference_eV": {"r²SCAN+rVV10": -0.04, "PBEsol": 0.02, "rev-vdW-DF2": 0.02}, "clean_slab_in_r²SCAN+rVV10": {"band_edges_from_the_vacuum_on_a_2x2_mesh_through_Gamma_eV": [-8.91, -6.58]}, "other_runs": "Those of the lone adatom, the clean slab and the other references are in this pair's record of two atoms, and each smaller cluster's in its own.", "notes_on_the_results": {"doubts": ["The lone adatom lies 1.9 Å below the slab's highest atom but H, and so in the surface or a hollow of it.", "An atom of the flat cluster of 5 lies 2.0 Å below the slab's highest atom but H, and so in the surface or a hollow of it.", "Under the heaped cluster of 5, a slab atom over 4.5 Å away moved by 0.4 Å, so its energy may include a change of the surface itself.", "An atom of the heaped cluster of 5 lies 2.0 Å below the slab's highest atom but H, and so in the surface or a hollow of it.", "An atom of the flat cluster lies 1.9 Å below the slab's highest atom but H, and so in the surface or a hollow of it.", "Under the heaped cluster, a slab atom over 4.5 Å away moved by 0.4 Å, so its energy may include a change of the surface itself.", "An atom of the heaped cluster lies 1.8 Å below the slab's highest atom but H, and so in the surface or a hollow of it.", "In r²SCAN+rVV10 the lone adatom has sunk into the surface, while 5 of the 6 atoms of the cluster that the energies use lie over 1.5 Å higher. So its bindings against lone adatoms include the cost of bringing those up, and don't say how atoms bind when they meet on top of the surface.", "The program questioned the state or energy of the lone adatom in HSE06+D3(BJ) (dispersion_reference_change), the flat cluster in HSE06+D3(BJ) (dispersion_reference_change, unfinished_search), the heaped cluster in HSE06+D3(BJ) (dispersion_reference_change, gap_may_close) and the clean slab in HSE06+D3(BJ) (dispersion_reference_change)."]}, "run_times": ["relaxations with a learned potential, and not DFT, 5 runs (78 atoms): 2 to 41 s each on one shared H100.", "search for a cluster's structures on the learned potential PET-MAD-S v1.6.0 (78 atoms): 957 s on 8 vCPUs (AMD EPYC).", "search for a cluster's structures on the learned potential PET-OMat-S v1.0.0 (78 atoms): 1,129 s on 8 vCPUs (AMD EPYC).", "r²SCAN+rVV10 points of a first look at a cluster, in the DFT code, 13 runs (78 atoms): 150 to 593 s each on 8 vCPUs (AMD EPYC, AMD EPYC 9755, Intel Xeon).", "r²SCAN+rVV10 points of a first look at a cluster (first steps chosen on PET-MAD-S v1.6.0, corrected to them), in the DFT code, 11 runs (78 atoms): 124 to 457 s each on 8 vCPUs (AMD EPYC, AMD EPYC 9755, Intel Xeon).", "r²SCAN+rVV10 points of a first look at a cluster (first steps chosen on PET-OMat-S v1.0.0, corrected to them), in the DFT code, 12 runs (78 atoms): 212 to 1,010 s each on 8 vCPUs (AMD EPYC, AMD EPYC 9755, Intel Xeon).", "r²SCAN+rVV10 points that relax a cluster (first steps chosen on PET-MAD-S v1.6.0, corrected to them), in the DFT code, 5 runs (78 atoms): 646 to 2,816 s each on 8 vCPUs (AMD EPYC).", "r²SCAN+rVV10 points that relax a cluster (first steps chosen on PET-OMat-S v1.0.0, corrected to them), in the DFT code, 4 runs (78 atoms): 896 to 2,041 s each on 8 vCPUs (AMD EPYC).", "r²SCAN+rVV10 points that relax a cluster, in the DFT code, 2 runs (78 atoms): 652 to 1,353 s each on 8 vCPUs (AMD EPYC, Intel Xeon).", "r²SCAN+rVV10 points that relax a cluster, with the search for lower states (first steps chosen on PET-MAD-S v1.6.0, corrected to them), in the DFT code (78 atoms): 11,398 s on 16 vCPUs (Intel Xeon).", "r²SCAN+rVV10 points that relax a cluster, with the search for lower states, in the DFT code, 2 runs (78 atoms): 2,415 to 4,536 s each on 16 vCPUs (AMD EPYC).", "search for a cluster's structures at the lone adatom's depth, on the learned potential PET-MAD-S v1.6.0 (78 atoms): 305 s on 16 vCPUs (AMD EPYC).", "search for a cluster's structures at the lone adatom's depth, on the learned potential PET-OMat-S v1.0.0 (78 atoms): 170 s on 16 vCPUs (AMD EPYC).", "PBEsol points that relax a cluster, with the search for lower states (first steps chosen on PET-MAD-S v1.6.0, corrected to them), in the DFT code (78 atoms): 753 s on 16 vCPUs (AMD EPYC).", "PBEsol points that relax a cluster, with the search for lower states, in the DFT code, 3 runs (78 atoms): 582 to 1,616 s each on 16 vCPUs (AMD EPYC, Intel Xeon).", "rev-vdW-DF2 points that relax a cluster, with the search for lower states (first steps chosen on PET-MAD-S v1.6.0, corrected to them), in the DFT code (78 atoms): 2,439 s on 16 vCPUs (Intel Xeon).", "HSE06+D3(BJ) single point of a cluster on its slab, with the search for lower states, in the DFT code (78 atoms): 431 s on one H100.", "r²SCAN+rVV10 single points of a cluster lifted off its slab, with the search for lower states, in the DFT code, 2 runs (6 atoms): 2,447 to 3,028 s each on 8 vCPUs (AMD EPYC 9755).", "rev-vdW-DF2 points that relax a cluster, with the search for lower states, in the DFT code, 2 runs (78 atoms): 765 to 2,069 s each on 16 vCPUs (AMD EPYC, Intel Xeon).", "HSE06+D3(BJ) single point of a cluster on its slab, with the search for lower states, in the DFT code (78 atoms): 6,347 s on 32 vCPUs (AMD EPYC)."]}